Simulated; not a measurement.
{"formula": "Zr2O3", "space_group": "Pnma", "property": "effective masses", "method": {"name": "r²SCAN without spin–orbit coupling or phonons, as the bare bands' conductivity masses, averaged over each edge's carriers at 300 K", "program": "The DFT code and BoltzTraP2 26.3.1"}, "notes": ["A carrier's mass is the harmonic mean over directions.", "The distance to the next band is the least at one k-point, among the states within 0.1 eV of the edge.", "Coordinates of k are in the reciprocal axes of the conventional cell."], "caution": "Some of these results are doubtful; see the notes after them.", "values": {"electron_mass_mₑ": 0.5, "electron_masses_by_direction_mₑ": {"along b": 0.24, "along c": 0.78, "along a": 2.0}, "electron_density_of_states_mass_mₑ": 1.1, "effective_density_of_conduction_states_at_300_K_per_cm3": 3e+19, "conduction_bottom_at": "near k = (0, 0.22, 0)", "distance_to_the_next_conduction_band_eV": 0.42, "hole_mass_mₑ": 1.1, "hole_masses_by_direction_mₑ": {"along b": 0.6, "along a": 1.2, "along c": 3.6}, "hole_density_of_states_mass_mₑ": 2.1, "effective_density_of_valence_states_at_300_K_per_cm3": 7.5e+19, "valence_top_at": "near k = (0, 0.31, 0)", "distance_to_the_next_valence_band_eV": 0.06}, "structure": {"cell": {"a": 8.327, "b": 3.063, "c": 8.753}, "sites": [["Zr", "4c", 0.0284, 0.25, 0.1834], ["Zr", "4c", 0.195, 0.25, 0.521], ["O", "4c", 0.1265, 0.25, 0.9481], ["O", "4c", 0.296, 0.25, 0.192], ["O", "4c", 0.4412, 0.25, 0.8795]], "relaxed_in": "r²SCAN", "starting_structure": "a guess, made by putting other elements into another crystal's structure, and relaxing or resizing it with learned potentials"}, "ground_state": {"method": "r²SCAN", "program": "dft", "energy_above_hull_meV_per_atom": 49, "magnetic_order": "none"}, "notes_on_the_results": {"notes": ["The gap of these bands, 0.32 eV, is well under HSE06's with spin–orbit coupling, 0.67, so a light band's mass is probably too light.", "The remaining notes are on the crystal's structure and ground state.", "In r²SCAN, a gap as narrow as this crystal's is often half the real one, or less."], "on_the_method": {"known_error": "These bands' gap is far from HSE06's, which our tests don't cover, and a light band's mass can then be off by a factor of two or more."}}, "run_times": {"this_property": ["r²SCAN single point with band energies, 6 runs (20 atoms, 96 k-points): from 12 s (bands at 56 k-points) to 22 s (bands at 320 k-points) on 16 vCPUs (AMD EPYC), summing to 1.7 min.", "r²SCAN single point with band energies (20 atoms, 96 k-points, bands at 2 k-points): 11 s on 4 vCPUs (AMD EPYC).", "BoltzTraP2, band interpolation and Boltzmann transport (20 atoms, 5 bands, 801 irreducible k-points): 34 s on 4 vCPUs (AMD EPYC).", "Together these used 30 vCPU-minutes."]}}